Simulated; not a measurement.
{"reaction": "W((CH3)3CN)2(N(CH3)2)2 + HCl → W((CH3)3CN)2(N(CH3)2)Cl + HN(CH3)2", "what": "Protolysis in the gas: the Cl of HCl takes the place of N(CH3)2 on W, and that leaves with its H.", "abbreviations": {"(CH3)3CN": "tert-butylimido, bound by N"}, "about": "One reaction of two uncharged molecules in the gas. The first is a precursor for atomic layer or chemical vapour deposition, a fragment of one or the product of its earlier exchanges, and the other a co-reactant, etchant, by-product or radical that it may meet. Such reactions run where doses overlap, and are only analogues of those on a surface. The reaction was listed by rule, so the same pair may react faster in another way, and its molecules may never have been made. Each is taken as a monomer, though some, such as BH3 and many of Al's, dimerise. Formulas show which atoms are joined, and no multiple bonds.", "method": {"program": "PySCF 2.15.1, in Gaussian basis sets with density fitting. Elements beyond Kr have scalar-relativistic core potentials, and lighter ones no relativity.", "search": "The learned potential OrbMol-v2 searched each molecule's shapes, conformers and spins. It sought the path from random guesses with the bonds half made, and by drawing the free molecules together, and followed each saddle down on both sides. Isomers of one complex are taken to interconvert freely.", "structures": "The lowest few forms of each molecule and the lowest path's saddles were relaxed in ωB97X-D3(BJ), in def2-TZVP with def2-SVP on C and H. So were that path's intermediates, and the reactants' complex and the deepest one where the potential binds them by over 34 kJ/mol, in one whole spin. That functional also gave the harmonic vibrations (by finite differences), the dipoles, the Mayer bond orders and the Hirshfeld charges, whose free atoms are spherical, spin-restricted Hartree–Fock ones.", "energies": "Single points on those structures in def2-TZVPD, with no counterpoise correction. ωB97M-V is the main method, and each molecule has the spin that is lowest in it. Open shells are unrestricted, and so is a singlet saddle, pair's complex or molecule with a partly filled d shell, where ωB97X-D3(BJ) finds that lower. Those states were tested for stability only in that functional, from which the others start. The d⁰ molecules of Cr, Ru and Os were tested too, unless a doubt says otherwise, but are taken as open shells only where all four functionals prefer that by 8 kJ/mol or more, since exact exchange favours it. Other singlet molecules are restricted and untested. r²SCAN has no exact exchange, and usually puts barriers too low. Spin–orbit coupling is left out, but for the levels of free O, OH and halogen atoms, which are from separate first-order PBE0 runs in our DFT code.", "thermal_terms": "Ideal gases at 1 bar, of rigid rotors with unscaled harmonic vibrations, each in one conformer. The entropy of modes under about 100 cm⁻¹ is damped by Grimme's formula. All the methods share these terms."}, "known_errors": ["Against measurements on small molecules, ωB97M-V missed three of our five marks. Its reaction enthalpies are off by 7 kJ/mol on average (8%) in 27 cases with no transition metal, which passed, and by 20 (24%) in 14 with one, which missed. Its 16 rates of abstraction are off threefold on average, which passed. Its 12 other rates are off twentyfold, and their changes between like cases by 106%, which missed. The worst are its only two of transition metals: Ti(NMe2)4 with NH3 is ten million times too slow, for no known reason, and Fe(CO)4 with H2, which changes spin, 20,000 times too fast. Its 20 activation energies are off by 7 kJ/mol (42%), which missed. In that order CCSD(T), which lacks that Ti case, is off by 6%, 16%, elevenfold, eightfold and 21%. Four more cases have no calculated rate. Nearly all the rates are of silanes and germanes, and none is of Mo, W, Ru, Rh or Ir, nor of an exchange between centres, a silylation, an addition to an oxo or a transfer of O.", "In 47 random cases with a rate, most of them small, a separate search from other random starts gave one over ten times higher in 1 (2%), by 300,000 times, and over ten times lower in 2.", "DFT refines only the potential's lowest saddle for a stage, unless that fails. "], "molecules": {"W((CH3)3CN)2(N(CH3)2)2": {"spin": "singlet", "reacting_bonds": ["W–N 1.97 Å, order 1.06"], "charges_e": ["W +0.65"], "dipole_D": 0.29, "symmetry_number": 2}, "HCl": {"spin": "singlet", "reacting_bonds": ["H–Cl 1.28 Å, order 0.99"], "dipole_D": 1.26, "symmetry_number": 1}, "W((CH3)3CN)2(N(CH3)2)Cl": {"spin": "singlet", "reacting_bonds": ["W–Cl 2.32 Å, order 0.98"], "charges_e": ["W +0.61"], "dipole_D": 3.6, "symmetry_number": 1}, "HN(CH3)2": {"spin": "singlet", "reacting_bonds": ["H–N 1.01 Å, order 0.98"], "dipole_D": 1.07, "symmetry_number": 1}}, "reaction_enthalpy_at_298_K_kJ_mol": {"ωB97M-V": -65.9, "PW6B95-D3(BJ)": -71.1, "PBE0-D3(BJ)": -69.3, "r²SCAN-D4": -70.5, "range": "5.2 kJ/mol, 8% of their mean size", "signs": "agree"}, "of_which_zero_point_kJ_mol": 15.1, "reaction_entropy_at_298_K_J_mol_K": 26.4, "ωB97M-V_reaction_free_energy_at_1_bar_kJ_mol": {"100 °C": -76.2, "200 °C": -79.3, "300 °C": -82.3, "400 °C": -85.2}, "paths": [{"whole_spin": "singlet", "tries": 296, "path": "The lowest found, which DFT didn't confirm whole, so it has no rate. A lower one may exist.", "stages": [{"no_saddle_in_DFT": "The potential has one between the reactants' complex and an intermediate. Its run crashed, or ran out of time or memory."}, {"no_saddle_in_DFT": "The potential has one between an intermediate and the products' complex. DFT converged no saddle from it.", "electronic_energy_of_the_potentials_saddle_over_the_free_reactants_kJ_mol": {"ωB97M-V": -57.3, "PW6B95-D3(BJ)": -57.9, "PBE0-D3(BJ)": -59.5, "r²SCAN-D4": -59.8, "range": "2.5 kJ/mol, 4% of their mean size", "signs": "agree"}}], "lowest_complexes_found": [{"what": "the products' complex", "enthalpy_over_the_free_reactants_at_298_K_kJ_mol": {"ωB97M-V": -125.5, "PW6B95-D3(BJ)": -127.8, "PBE0-D3(BJ)": -124.3, "r²SCAN-D4": -126.1, "range": "3.5 kJ/mol, 3% of their mean size", "signs": "agree"}, "entropy_at_298_K_J_mol_K": -176.7, "parting": ["W–N 2.32 Å, order 0.41", "H–Cl 2.51 Å, order 0.03"], "forming": ["W–Cl 2.45 Å, order 0.79", "H–N 1.02 Å, order 0.94"], "charge_on_the_first_reactants_atoms_e": 0.16}]}], "run_times": ["search over shapes, conformers and spins, with the learned potential OrbMol-v2, 2 runs (39 to 47 atoms): 207 to 465 s each on 16 vCPUs (AMD EPYC).", "ωB97X-D3(BJ) relaxations and vibrations, and single points in four functionals, in PySCF, 2 runs (39 to 47 atoms): 4,783 to 10,201 s each on 32 vCPUs (AMD EPYC).", "search over shapes, conformers and spins, with the learned potential OrbMol-v2, 2 runs (2 to 10 atoms): 10 to 25 s each on 4 vCPUs (AMD EPYC).", "ωB97X-D3(BJ) relaxations and vibrations, and single points in four functionals, in PySCF, 2 runs (2 to 10 atoms): 8 to 95 s each on 4 vCPUs (AMD EPYC).", "search for a reaction's path, with the learned potential OrbMol-v2 (49 atoms): 8,788 s on 16 vCPUs (AMD EPYC).", "a saddle search in PySCF, with no result as it passed its time limit: 60,004 s on 32 vCPUs (AMD EPYC).", "a saddle search in PySCF, with no result as it passed its time limit: 60,004 s on 60 vCPUs (Intel Xeon).", "ωB97X-D3(BJ) saddle search and vibrations, and single points in four functionals, in PySCF (49 atoms): 38,417 s on 32 vCPUs (AMD EPYC).", "ωB97X-D3(BJ) relaxation of a complex, its vibrations, and single points in four functionals, in PySCF, 3 runs (49 atoms): 21,534 to 38,411 s each on 32 vCPUs (AMD EPYC, Intel Xeon).", "search for a reaction's path, with the learned potential OrbMol-v2 (49 atoms): 7,299 s on 32 vCPUs (AMD EPYC)."]}